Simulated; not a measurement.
{"film": "amorphous In–Ga–Zn oxide (In:Ga:Zn = 1:3:2)", "defect": "one H in an oxygen vacancy", "series": "Single H atoms in oxygen vacancies in amorphous In–Ga–Zn oxide (In:Ga:Zn = 1:3:2), from site to site", "method": "Plane-wave PAW DFT in our DFT code, at the one k-point (¼, ¼, ¼) and at the film's own fixed lattice. r²SCAN found the structures, with the middle of a smooth cutoff at 330 eV in the searches and then at 540 eV. HSE06, DD-PBE0 and HISS are single points at those structures, at 510 eV. DD-PBE0 has 1/ε∞ = 0.294 of exact exchange, by the film's calculated ε∞, and HISS is a double range-separated hybrid. An even number of electrons was relaxed without spin, and then tested for a lower magnetic state in r²SCAN, but in the hybrids only at saddles with a narrow gap. \"HSE06, relaxed\" is no single point, but has each structure converged again in HSE06. At each charge DFT relaxed starting structures about the site, and for a full shell that stayed there a learned potential proposed more. The lowest form at the site was taken, which needn't be the lowest in the cell. Where hops were searched, it then settled, step by step, into any lower minimum that it reaches with its electrons kept, either over less than 0.2 eV or, if that minimum is no hop away, by a way no higher than its lowest hop. Values are for the settled form unless they say otherwise. Only forms with the H on metal were searched, and a hydroxyl beside trapped electrons may lie lower. Further electrons count as the defect's if a metal within 4.2 Å of the H has a good share of them, so their trap may be a new bond beside it. Some starts at −1 moved metals or an O by 1 to 3 Å to make room for one, and how fast such a form arises is unknown. The learned potential followed up only the first round of those starts, and only where that gave a new or lower form. A hop moves an O or H by over 1.5 Å to another site, or changes what an H is bonded to. It keeps any trapped electrons at every minimum and saddle on its way, and in r²SCAN has a barrier back of at least 0.15 eV. Its barrier is r²SCAN's highest saddle over the start, with no zero-point energy or correction for images. Where it has several, those within 0.1 eV of that one were tested too, and some lower ones, as where its prefactor is large. Its rate adds the waiting time over any of them that lengthens the wait by a quarter or more in some method. An untested one may still be the slowest. A rate is along that one way, and counts no time in any minimum but the start. A hop's end may fall further. A single hop may be undone, so these aren't the activation energies of diffusion. Climbing-image nudged elastic bands (NEBs) ran towards the likeliest neighbouring minima. A saddle was sought at each hump, and any that converged was relaxed down both sides, until saddles, or NEBs with no hump, joined the two ends, or a few rounds had run. The lowest hops found are given, with each sort of end in turn. Rates are from harmonic transition-state theory with quantum modes and no thermal expansion, times Skodje and Truhlar's tunnelling factor for a parabolic barrier. A prefactor is one saddle's rate divided by exp(−barrier/kT), so it includes the zero-point energy, which the barrier leaves out. Every method's rate has r²SCAN's prefactor, in which any other mode within 15 cm⁻¹ of zero counts as 15. The modes are the whole cell's, at the lower cutoff. Structures and charges are r²SCAN's. In, Ga and Zn count as bonded to O within 2.65, 2.35 and 2.5 Å, and to H within 2.45, 2.2 and 2.25. A bond to O is broken or made if it passes that by 0.15 Å on both sides. Coordinates are in Å from the O, the vacant site, the H or the middle of two H.", "film's_making": "The film is modelled by 8 cubic, periodic and stoichiometric cells of 168 atoms, with no surface and no hydrogen of their own. A learned potential cooled each from a melt, at 10 K/ps from 1,900 to 700 K, at no pressure. r²SCAN relaxed the cells to zero pressure, though a cube keeps a shear stress of about 1 GPa, and aged them: it put a vacancy (neutral, and +2) or a proton at each O, or a hydride beside each metal atom, relaxed, undid that and relaxed again, and kept any form that was over 0.04 eV lower with no O–O or metal–metal bond. A wider search can still find lower ones. A sputtered or ALD film isn't made so, and its structure may differ.", "known_errors": "At 34 sites r²SCAN's search was repeated with twice the effort and another seed. Of their 50 lowest barriers, 37 stayed within 0.05 eV. The rest moved by a median of 24%, and three several-fold, mostly as the defect began in another form. At the full cutoff and with opposite finite differences, 12 hops' r²SCAN prefactors moved by 0.08 of a decade (root mean square; 20%), but the harmonic approximation itself wasn't tested. Converged again in cells eight times as large, in r²SCAN at the lower cutoff, 61 barriers moved by 0.10 eV (root mean square; 12% of their mean), and most where the defect rearranges the film widely. Nine more had saddles whose filled level lay over r²SCAN's conduction edge or within 0.3 eV of it, and at least four of those ionised. Even with their electrons kept at the defect, the nine fell by 25% on average (17% in HSE06 at those structures), and two by over 75%. At the same structures, 31 r²SCAN barriers differed in VASP by 0.05 eV (root mean square; 6%). Against the RPA at the same structures, 36 barriers of defects with H were on average 12% lower in r²SCAN, and 7 to 8% in HSE06 and DD-PBE0, while HISS's scattered by 12%. For 24 of bare vacancies, the root mean square difference was 5% in HSE06 and DD-PBE0, 10% in r²SCAN and 14% in HISS.", "lab_check": "We found no measured barrier or rate that is known to be this defect's, so these values are unchecked. Models of films' anneals and transistors' drift that were built on like calculations have missed their tests against measurements.", "cell": {"atoms": "In12 Ga36 Zn24 O96", "side_Å": 12.84, "film's_density_g/cm³": 5.48}, "site": "cell 8, site 142 (Ga3), an O that was chosen at random, apart from its cell's others", "charges": [{"charge": "+1", "start": {"vacant_O_site_in_the_perfect_film": {"its_metals_(and_how_many_O_each_has)": "Ga at 1.85 Å (4 O), Ga at 1.87 Å (4 O), Ga at 1.89 Å (4 O)", "Bader_charge_e": -1.33, "electron's_potential_energy_over_the_mean_at_O_eV": -1.08}, "hydrogen_is": "H on metal", "hydrogen": [{"nearest_O_Å": 2.77, "its_metals": "Ga at 1.67 Å (3 O), Ga at 1.74 Å (3 O)", "Bader_charge_e": -0.45}]}, "search": "50 relaxations at neighbouring places, 43 NEBs and 49 saddles", "hops": [{"hop": "from H on metal to a hydroxyl", "saddles_on_the_way": 4, "H_moves_Å": [2.73], "film's_change": {"furthest_move": "Ga by 1.53 Å", "move_over_0.5_Å": "2 Ga, 2 Zn, 5 O and 2 In", "bonds_broken": "3 Ga–O and 2 Zn–O", "bonds_made": "2 In–O, 1 Ga–O and 2 Zn–O"}, "saddle": {"its_unstable_mode_moves_most": "H", "hydrogen": [{"nearest_O_Å": 1.446, "next_O_Å": 2.69, "between_those_O_Å": 2.77, "nearest_O's_metals": "Ga at 1.77 Å (4 O), In at 2.06 Å (6 O)", "its_metals": "Ga at 1.82 Å (3 O), Ga at 1.96 Å (3 O)", "Bader_charge_e": -0.11}], "atoms_within_3.5_Å_of_the_moving_H_xyz": "H 0.00 0.00 0.00; O 1.25 0.34 -0.65; Ga -1.11 0.57 1.33; Ga -0.89 -1.57 -0.76; Ga 2.46 -0.56 0.28; O -0.31 -1.08 -2.44; O -1.05 2.45 0.99; In 1.15 0.81 -2.65; Ga -1.51 2.51 -0.84; O -0.06 2.49 -1.89; O -0.43 0.59 3.07; O -2.72 -1.53 -0.87; O 2.19 -2.20 0.94; O -2.97 0.44 1.42; O 2.76 0.52 1.78; O -0.48 -3.29 -0.27", "imaginary_wavenumber_cm⁻¹": 1135}, "end": {"hydrogen_is": "a hydroxyl", "hydrogen": [{"nearest_O_Å": 0.969, "next_O_Å": 2.39, "between_those_O_Å": 2.75, "nearest_O's_metals": "Ga at 1.83 Å (4 O), In at 2.14 Å (6 O)", "Bader_charge_e": 0.61}], "trapped_electrons": {"in_a_bond_whose_level_is_mixed_with_r²SCAN's_highest_valence_state,_or_lies_under_it": "Ga with 3 O (and gains 0.53 e), Ga with 3 O (and gains 0.70 e)", "closest_of_those_metals": "Ga–Ga at 2.61 Å, against 3.39 in the perfect film"}}, "end_over_the_start_eV": {"r²SCAN": 0.06, "HSE06": 0.08, "DD-PBE0": 0.14, "HISS": 0.27, "HSE06, relaxed": 0.08}, "barrier_eV": {"r²SCAN": 1.23, "HSE06": 1.32, "DD-PBE0": 1.39, "HISS": 1.55, "HSE06, relaxed": 1.32}, "barrier's_range_across_methods": {"eV": 0.32, "percent_of_their_mean": 24}, "repeats": [{"method": "Exact exchange with RPA correlation in our DFT code, on r²SCAN's orbitals, with a screening cutoff of 200 eV and at the same k-point and structures. The program warns of so coarse a mesh, but in one InGaZnO₄ cell a 2×2×2 one moved a level and two barriers by under 0.01 eV (about 1% of a barrier).", "barrier_eV": 1.45}], "zero-point_change_eV": -0.1, "rates": {"100 °C": {"prefactor_THz": 1300.0, "log10_of_the_rate_per_second": {"r²SCAN": -1.5, "HSE06": -2.7, "DD-PBE0": -3.7, "HISS": -5.9, "HSE06, relaxed": -2.7}, "range_in_decades": 4.3, "H's_rate_over_D's": 3.3}, "250 °C": {"prefactor_THz": 450.0, "log10_of_the_rate_per_second": {"r²SCAN": 2.8, "HSE06": 1.9, "DD-PBE0": 1.3, "HISS": -0.3, "HSE06, relaxed": 2.0}, "range_in_decades": 3.1, "H's_rate_over_D's": 2.1}, "400 °C": {"prefactor_THz": 290.0, "log10_of_the_rate_per_second": {"r²SCAN": 5.3, "HSE06": 4.6, "DD-PBE0": 4.1, "HISS": 2.8, "HSE06, relaxed": 4.6}, "range_in_decades": 2.4, "H's_rate_over_D's": 1.8}}}, {"hop": "from H on metal to a hydroxyl", "saddles_on_the_way": 1, "H_moves_Å": [2.71], "film's_change": {"furthest_move": "Zn by 0.59 Å", "move_over_0.5_Å": "1 Zn", "bonds_broken": "1 Zn–O", "bonds_made": "1 Zn–O"}, "saddle": {"its_unstable_mode_moves_most": "H", "hydrogen": [{"nearest_O_Å": 1.624, "its_metals": "Ga at 1.86 Å (3 O)", "Bader_charge_e": -0.03}], "atoms_within_3.5_Å_of_the_moving_H_xyz": "H 0.00 0.00 0.00; O 1.44 -0.73 0.16; Ga -1.19 -0.53 -1.33; Ga -1.63 1.36 0.72; O -0.97 -2.31 -0.94; Ga 2.61 0.66 -0.26; O 1.75 1.76 1.13; O -0.44 0.05 -2.93; O -2.13 -1.03 1.83; O -1.11 1.49 2.48; O 0.78 -0.46 3.11; Ga -1.04 -0.32 3.10; O 2.19 2.03 -1.43; Zn -1.72 -2.69 0.90; Zn 1.94 -1.63 2.17", "imaginary_wavenumber_cm⁻¹": 1261}, "end": {"hydrogen_is": "a hydroxyl", "hydrogen": [{"nearest_O_Å": 0.982, "next_O_Å": 1.89, "between_those_O_Å": 2.87, "nearest_O's_metals": "Ga at 1.91 Å (5 O), Zn at 1.95 Å (5 O), Zn at 2.42 Å (4 O)", "Bader_charge_e": 0.62}], "trapped_electrons": {"in_a_bond_whose_level_is_mixed_with_r²SCAN's_highest_valence_state,_or_lies_under_it": "Ga with 3 O (and gains 0.63 e), Ga with 3 O (and gains 0.59 e)", "closest_of_those_metals": "Ga–Ga at 2.54 Å, against 3.39 in the perfect film"}}, "end_over_the_start_eV": {"r²SCAN": -0.78, "HSE06": -0.84, "DD-PBE0": -0.8, "HISS": -0.7, "HSE06, relaxed": -0.84}, "barrier_eV": {"r²SCAN": 1.34, "HSE06": 1.47, "DD-PBE0": 1.58, "HISS": 1.83, "HSE06, relaxed": 1.47}, "barrier's_range_across_methods": {"eV": 0.49, "percent_of_their_mean": 32}, "zero-point_change_eV": -0.16, "rates": {"100 °C": {"prefactor_THz": 16000.0, "log10_of_the_rate_per_second": {"r²SCAN": -2.0, "HSE06": -3.7, "DD-PBE0": -5.1, "HISS": -8.5, "HSE06, relaxed": -3.7}, "range_in_decades": 6.6, "H's_rate_over_D's": 4.3}, "250 °C": {"prefactor_THz": 3400.0, "log10_of_the_rate_per_second": {"r²SCAN": 2.6, "HSE06": 1.4, "DD-PBE0": 0.3, "HISS": -2.1, "HSE06, relaxed": 1.4}, "range_in_decades": 4.7, "H's_rate_over_D's": 2.4}, "400 °C": {"prefactor_THz": 1900.0, "log10_of_the_rate_per_second": {"r²SCAN": 5.2, "HSE06": 4.3, "DD-PBE0": 3.5, "HISS": 1.6, "HSE06, relaxed": 4.3}, "range_in_decades": 3.6, "H's_rate_over_D's": 1.9}}, "notes": ["Its prefactor is unusually large, as the modes are much softer at the saddle. The harmonic rate may be too high."]}, {"hop": "H moves among the metals", "saddles_on_the_way": 1, "H_moves_Å": [4.27], "film's_change": {"furthest_move": "Ga by 0.97 Å", "move_over_0.5_Å": "1 Ga", "bonds_made": "1 Ga–O"}, "saddle": {"its_unstable_mode_moves_most": "H", "hydrogen": [{"nearest_O_Å": 2.249, "its_metals": "Ga at 1.68 Å (3 O), Zn at 1.96 Å (4 O)", "Bader_charge_e": -0.38}], "atoms_within_3.5_Å_of_the_moving_H_xyz": "H 0.00 0.00 0.00; Ga 0.57 -1.39 0.76; Zn 0.55 -0.47 -1.82; O 2.07 -0.84 -0.25; O -1.28 -1.56 1.14; O -1.51 1.70 0.70; Ga -2.07 0.13 1.54; O -0.11 1.23 -2.34; Ga 0.05 2.52 1.21; O 1.63 2.36 0.34; O -2.61 -0.54 -1.81; In 3.21 1.08 -0.46; In -2.85 -1.92 -0.30", "imaginary_wavenumber_cm⁻¹": 491}, "end": {"hydrogen_is": "H on metal", "hydrogen": [{"nearest_O_Å": 2.539, "its_metals": "Ga at 1.57 Å (3 O)", "Bader_charge_e": -0.41}]}, "end_over_the_start_eV": {"r²SCAN": 1.7, "HSE06": 1.7, "DD-PBE0": 1.7, "HISS": 1.76, "HSE06, relaxed": 1.69}, "barrier_eV": {"r²SCAN": 3.31, "HSE06": 3.37, "DD-PBE0": 3.43, "HISS": 3.64, "HSE06, relaxed": 3.36}, "barrier's_range_across_methods": {"eV": 0.33, "percent_of_their_mean": 10}, "zero-point_change_eV": -0.07, "rates": {"100 °C": {"prefactor_THz": 320.0, "log10_of_the_rate_per_second": {"r²SCAN": -30.2, "HSE06": -31.0, "DD-PBE0": -31.8, "HISS": -34.7, "HSE06, relaxed": -30.9}, "range_in_decades": 4.5, "H's_rate_over_D's": 1.5}, "250 °C": {"prefactor_THz": 240.0, "log10_of_the_rate_per_second": {"r²SCAN": -17.5, "HSE06": -18.1, "DD-PBE0": -18.6, "HISS": -20.7, "HSE06, relaxed": -18.0}, "range_in_decades": 3.2, "H's_rate_over_D's": 1.4}, "400 °C": {"prefactor_THz": 210.0, "log10_of_the_rate_per_second": {"r²SCAN": -10.4, "HSE06": -10.9, "DD-PBE0": -11.3, "HISS": -12.9, "HSE06, relaxed": -10.9}, "range_in_decades": 2.5, "H's_rate_over_D's": 1.4}}}]}], "note_on_the_runs": "A run of rough relaxations has up to four, with the time of all and the steps of the longest.", "run_times": ["rough r²SCAN relaxations of a search, in our DFT code, 18 runs (168 atoms): 200 to 559 s each on 8 vCPUs (AMD EPYC, Intel Xeon).", "rough r²SCAN bands, with their saddles and descents, in our DFT code, 43 runs (168 atoms): 141 to 2,534 s each on 8 vCPUs (AMD EPYC, Intel Xeon).", "r²SCAN saddle search and single point, in our DFT code, 3 runs (168 atoms): 290 to 427 s each on 8 vCPUs (AMD EPYC, Intel Xeon).", "single points in HSE06, DD-PBE0, HISS, with the search for lower states, in our DFT code, 6 runs (168 atoms): 42 to 52 s each on one H200.", "HSE06 saddle search and single point, in our DFT code, 3 runs (168 atoms): 25 to 34 s each on one H200.", "r²SCAN relaxation and single point, in our DFT code, 3 runs (168 atoms): 233 to 266 s each on 8 vCPUs (AMD EPYC).", "HSE06 relaxation and single point, in our DFT code, 3 runs (168 atoms): 20 to 25 s each on one H200.", "the whole cell's rough r²SCAN force constants, by finite differences, in our DFT code, 4 runs (168 atoms): 160 to 183 s each on one H200.", "single point with r²SCAN, then the RPA, in our DFT code, 2 runs (168 atoms): 84 s each on one H200."]}